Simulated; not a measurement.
{"material": "F-43m CdS(110) on P-4m2 AlInP₂(100) [zincblende (110)]", "family": "junctions of semiconductors and insulators", "design": {"substrate": "AlInP2", "film": "CdS F-43m", "fit": 1}, "method": "One abrupt interface between two stoichiometric slabs in vacuum, at 0 K, with the film strained to the substrate. Indices are on the axes of each space group's standard setting. Each crystal was relaxed beforehand in r²SCAN+rVV10 in VASP. The learned potential PET-MAD ranked its faces and endings, and with D3 chose the arrangement, and but for magnetic metals and some other magnets set the film's thinning and inner displacements and each slab's far face, which DFT holds as they are. r²SCAN+rVV10 in our DFT code (PAW, 480 eV, dipole correction) relaxed up to 6 Å on each side of the interface, and the same atoms of each slab alone, for up to three pairs of endings. The values are those of the pair with the highest work of separation less the cost of its two cuts, which is the potential's less what the bare slabs gain in DFT. Band edges are those of the unstrained bulk crystals in HSE06, plus any spin–orbit shift from r²SCAN in VASP, lined up by the atoms' potentials in each slab's middle, and followed to the interface along any field there.", "check_against_measurements": {"summary": "The valence offsets were compared with published measurements on 103 pairs, whatever face was measured, and the conduction offsets on 40, many of them derived from measured gaps. They were 0.91 and 0.93 eV off (root mean square). Half of the valence offsets were within 0.38 eV, but 19 missed by over 1 eV, and the worst by 3.9 eV. Sorted afterwards, those with a face that is said to be made neutral by a partly filled plane, or with a warning of a field, did no better than predicting no change, and those with a gap of over 6 eV were about 1.2 eV off. The work and the dipole are unchecked. About a fifth of the library was added after this comparison: most of its magnets, ordered alloys and semimetals, every crystal of over 24 atoms, and those with Pr, Nd or a noble gas.", "properties": {"valence offset": {"bar": "missed, with a mean error in a change of 0.92 eV, against a bar of 0.35 and 1.76 for predicting no change", "least_change_taken_as_resolved": "0.95 eV"}, "conduction offset": {"bar": "missed, with a mean error in a change of 0.70 eV, against a bar of 0.35 and 1.42 for predicting no change", "least_change_taken_as_resolved": "0.95 eV"}}}, "known_limit": "Our DFT code often warns that a k-mesh, which is shifted off Γ, lacks the crystal's symmetry. For 107 bulk crystals with that warning, the HSE06 gaps were within 0.1 eV of VASP's. Its effect on the slabs is untested.", "warnings": ["Under this face, AlInP₂'s ordered cell has planes with unlike shares of In and Al, where a random alloy's are alike. So its bare levels and the values belong to this ordering and ending, and needn't be the alloy's.", "AlInP₂ is a small ordered cell, which stands for a crystal whose mixed atoms are usually disordered. Its gap and band edges may differ from a random one's by a few tenths of an eV.", "Nothing tests how far the two crystals would react in time, or whether this interface could be grown. Other faces, endings or oxygen contents can give very different values."], "substrate": {"formula": "AlInP2", "space_group": "P-4m2", "lattice_lengths_A": [4.0, 4.0, 5.688], "face": "(100)", "cells_in_the_ending": 1, "outer_planes_before_relaxing": "AlP, InP at 2.0 Å", "on_the_relaxed_bare_face": "each element's outermost atom lies at a depth of 0.0 Å for P, 0.7 Å for Al and 2.1 Å for In", "hse06_gap_eV": 2.19, "r2scan_rvv10_gap_without_spin_orbit_coupling_eV": 1.84, "spin_orbit_coupling_included": true, "bare_ionisation_energy_eV": 5.96, "bare_electron_affinity_eV": 3.77}, "film": {"formula": "CdS", "space_group": "F-43m", "lattice_lengths_A": [5.862, 5.862, 5.862], "face": "(110)", "cells_in_the_ending": 1, "outer_planes_before_relaxing": "CdS, CdS at 2.1 Å", "on_the_relaxed_bare_face": "each element's outermost atom lies at a depth of 0.0 Å for S and 0.7 Å for Cd", "note": "The lattice lengths are the unstrained crystal's, and the bare levels the strained film's.", "hse06_gap_eV": 2.11, "r2scan_rvv10_gap_without_spin_orbit_coupling_eV": 1.5, "spin_orbit_coupling_included": true, "bare_ionisation_energy_eV": 6.66, "bare_electron_affinity_eV": 4.55}, "fit": "1 cell of CdS(110) on 1 of AlInP₂(100), with [1-10] along [010], in 22.7 Å² and 42 atoms; the film is strained by −3.0% and −3.5% in the plane and +3.6% along its normal", "values": {"valence_offset_eV": -0.91, "conduction_offset_eV": -0.99, "work_of_separation_J_per_m2": 1.77, "shortest_distance_across_A": 2.31, "interface_dipole_eV": -0.21, "alignment": "staggered (type II), with the lower conduction edge in CdS and the higher valence edge in AlInP₂"}, "standard_errors": {}, "definitions": {"valence_offset_eV": "The film's valence edge less the substrate's.", "conduction_offset_eV": "The film's conduction edge less the substrate's.", "work_of_separation_J_per_m2": "The energy to part the interface into two relaxed slabs, with the film still strained.", "shortest_distance_across_A": "The shortest distance between an atom of the substrate and one of the film.", "interface_dipole_eV": "How far joining raises the film's levels against the substrate's, from where a common vacuum level puts them."}, "search": ["the learned potential PET-MAD, with D3's dispersion, relaxed 32 placings of 2 pairs of endings, and has a work of separation of 1.76 J/m² for this one", "AlInP₂ ends, before relaxing and in one cell of its face, in AlP, InP at 2.0 Å", "CdS ends, before relaxing and in one cell of its face, in CdS, CdS at 2.1 Å", "AlInP₂'s indices are on its ordered cell's axes, and its (100) is the (110) face of its parent zincblende"], "other_endings": ["in the same DFT with AlInP₂ ending in InP, AlP at 2.0 Å, which ranks 0.28 J/m² behind: valence offset −0.67 eV, conduction offset −0.75 eV, dipole +0.21 eV and work of separation 1.49 J/m², with a bare ionisation energy of 5.78 eV for AlInP₂ and Cd–P nearest across (its joined cell's furthest atom, of Cd, moved 0.13 Å)"], "bonding": "shortest distance across 2.31 Å (S–Al, the film's atom first); contacts within 1.17 times their covalent radii and 0.7 Å of both atoms' shortest: S–Al 4.4 per nm² at 2.31 Å, Cd–P 4.4 per nm² at 2.49 Å", "structure": {"cell_A": [[4.0, 0.0, 0.0], [0.0, 5.688, 0.0], [0.0, 0.0, 56.0]], "symbols": "In P Al P In P Al P In P Al P In P Al P In P Al P Cd S Cd S Cd S Cd S Cd S Cd S Cd S Cd S Cd S Cd S Cd S", "substrate_atoms": 20, "positions_from_the_learned_potential_A": [[3.99, 5.27, 7.73], [1.99, 3.94, 7.15], [2.0, 2.82, 9.24], [4.0, 1.53, 9.29], [0.0, 5.67, 11.33], [2.0, 4.11, 11.28], [2.0, 2.84, 13.3], [0.0, 1.55, 13.3], [0.0, 0.0, 15.3], [2.0, 4.14, 15.3], [2.0, 2.84, 17.3], [0.0, 1.55, 17.3], [0.0, 0.0, 19.3], [2.0, 4.14, 19.3], [2.0, 2.84, 21.3], [4.0, 1.55, 21.29], [4.0, 0.0, 23.3], [2.0, 4.14, 23.28], [1.99, 2.79, 25.24], [3.99, 1.54, 25.3], [3.98, 5.08, 48.17], [1.98, 3.85, 48.85], [1.98, 2.67, 46.65], [3.98, 1.15, 46.45], [3.98, 5.47, 44.33], [1.98, 3.95, 44.42], [1.98, 2.67, 42.24], [3.97, 1.15, 42.24], [3.98, 5.52, 40.1], [1.98, 4.0, 40.1], [1.98, 2.67, 37.95], [3.97, 1.15, 37.95], [3.98, 5.52, 35.8], [1.98, 4.0, 35.8], [1.98, 2.67, 33.66], [3.97, 1.15, 33.66], [3.98, 5.49, 31.55], [1.98, 3.97, 31.49], [1.98, 2.64, 29.37], [3.98, 1.13, 29.41], [3.99, 5.62, 27.2], [1.99, 4.01, 27.19]], "relaxed_positions_A": [[3.99, 5.27, 7.73], [1.99, 3.94, 7.15], [2.0, 2.82, 9.24], [4.0, 1.53, 9.29], [0.0, 5.67, 11.33], [2.0, 4.11, 11.28], [2.0, 2.84, 13.3], [0.0, 1.55, 13.3], [0.0, 0.0, 15.3], [2.0, 4.14, 15.3], [2.0, 2.84, 17.3], [0.0, 1.55, 17.3], [0.0, 0.0, 19.3], [2.0, 4.14, 19.3], [2.0, 2.85, 21.3], [4.0, 1.55, 21.3], [4.0, 0.01, 23.3], [2.0, 4.15, 23.3], [1.99, 2.8, 25.25], [3.99, 1.54, 25.31], [3.98, 5.07, 48.18], [1.98, 3.84, 48.87], [1.98, 2.65, 46.67], [3.98, 1.14, 46.46], [3.98, 5.45, 44.35], [1.98, 3.93, 44.44], [1.98, 2.66, 42.26], [3.98, 1.14, 42.26], [3.98, 5.5, 40.11], [1.98, 3.98, 40.11], [1.98, 2.66, 37.97], [3.98, 1.14, 37.97], [3.98, 5.5, 35.82], [1.98, 3.98, 35.82], [1.98, 2.66, 33.67], [3.98, 1.14, 33.67], [3.98, 5.48, 31.55], [1.98, 3.96, 31.52], [1.99, 2.64, 29.36], [3.99, 1.13, 29.43], [3.99, 5.61, 27.2], [1.99, 4.02, 27.21]], "largest_force_eV_per_A": 0.032}, "run_times": ["structure search with the learned potential PET-MAD and D3 (42 atoms): 99 s on 16 vCPUs (AMD EPYC).", "r²SCAN+rVV10 potentials and edges of a bulk crystal in our DFT code, 2 runs (2 to 4 atoms): 5 to 13 s each on 16 vCPUs (AMD EPYC, Intel Xeon).", "HSE06 band edges of a bulk crystal in our DFT code, 2 runs (2 to 4 atoms): 7 s each on 16 vCPUs (AMD EPYC, Intel Xeon).", "r²SCAN+rVV10 relaxation of a slab in our DFT code, 5 runs (20 to 42 atoms): 16 to 101 s each on 16 vCPUs (AMD EPYC, Intel Xeon).", "r²SCAN+rVV10 single point of a slab in our DFT code, 5 runs (20 to 42 atoms): 7 to 29 s each on 16 vCPUs (AMD EPYC)."]}